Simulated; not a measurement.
{"formula": "Pd5Cu2Bi", "space_group": "I4/mmm", "property": "orbital make-up of the electronic states", "method": {"name": "r²SCAN, with Löwdin's projections of the states", "program": "our DFT code", "known_error": "In our tests on 61 crystals, our DFT code and VASP agreed within 0.05 eV on a centre and 1 point on a share nine times in ten, but another choice of orbitals often changes a share by 10 to 60% of itself, and typically moves a centre by 0.1 eV, or by 0.3 for an early metal's d and 0.7 for a metal's p."}, "notes": ["Our DFT code projects the states on free atoms' orbitals, made orthogonal by Löwdin's method, and our own script averages over energy, so counts and shares are approximate.", "A shell's centre is the mean energy of the middle 80% of its filled states, over all its element's atoms, and its marks are the means around their 10% and 90% points. Its count includes its share of the bonds, so a formally empty shell has one too.", "Energies are from the Fermi level, and states are counted down to −12 eV, or −17 for Bi 6s and Bi 6p. A shell may have gaps between its marks, so its centre is a mean and needn't be a level. Weight in a distant band can pull a mark far out, and the centre too.", "Densities of states are of both spins, and are converged to about 5%, except beside narrow peaks and in dips. Those at the Fermi level are averaged over about 0.1 eV, so beside a steep edge they take in its tail.", "The rest of the states lies in shells that aren't named, such as most elements' outer s, or in no orbital, as between the atoms. Most metals' empty p shells aren't projected on, so their neighbours' counts and shares take in part of that weight.", "These states are calculated without spin–orbit coupling, which would split Bi 6p."], "values": {"filled_shells": {"Pd 4d": {"electrons_per_atom": 9.4, "centre_eV": -2.8, "lower_mark_eV": -4.7, "upper_mark_eV": -1.0}, "Cu 3d": {"electrons_per_atom": 9.8, "centre_eV": -2.29, "lower_mark_eV": -4.0, "upper_mark_eV": -1.1}, "Bi 6s": {"electrons_per_atom": 1.7, "centre_eV": -11.56, "lower_mark_eV": -12.6, "upper_mark_eV": -3.4}, "Bi 6p": {"electrons_per_atom": 3.0, "centre_eV": -4.56, "lower_mark_eV": -6.2, "upper_mark_eV": -1.3}}, "states_at_the_fermi_level_per_eV_per_atom": 0.55, "mean_states_per_eV_per_atom_in_ranges_from_the_fermi_level": {"−1.5 to 0 eV": 1.27, "−0.3 to 0 eV": 0.33, "0 to 0.3 eV": 0.49, "0 to 1.5 eV": 0.36}, "shares_at_the_fermi_level_percent": {"Pd 4d": 50, "Bi 6p": 17, "Cu 3d": 11, "Bi 6s": 1, "the rest": 21}, "states_at_the_fermi_level_per_eV_per_atom_of_its_element": {"Pd 4d": 0.44, "Cu 3d": 0.24, "Bi 6s": 0.06, "Bi 6p": 0.74}}, "structure": {"cell": {"a": 4.104, "c": 14.396}, "sites": [["Pd", "2a", 0, 0, 0], ["Pd", "8g", 0, 0.5, 0.1399], ["Cu", "4e", 0, 0, 0.2486], ["Bi", "2b", 0, 0, 0.5]], "relaxed_in": "r²SCAN", "starting_structure": "a guess, made by putting other elements into another crystal's structure, and relaxing or resizing it with learned potentials"}, "ground_state": {"method": "r²SCAN", "program": "our DFT code", "energy_above_hull_meV_per_atom": 0, "magnetic_order": "none"}, "notes_on_the_results": {"notes": ["Within 1.5 eV of the Fermi level the density of states, per eV and atom and averaged over about 0.1 eV, is highest (2.53) at the lower end of that range. Within 1.5 eV of the Fermi level it is lowest (0.14) at −0.35 eV."]}, "run_times": {"this_property": ["Our DFT code, r²SCAN single point with density of states (8 atoms, 9×9×9 k-mesh, 17×17×17 k-mesh for the density of states): 25 s on 16 vCPUs (AMD EPYC)."]}}